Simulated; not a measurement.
{"material": "Cc Cu₂SiSe₃(010) on R-3m RbLaO₂(10-14)", "family": "junctions of semiconductors and insulators", "design": {"substrate": "RbLaO2", "film": "Cu2SiSe3", "fit": 1}, "method": "One abrupt interface between two stoichiometric slabs in vacuum, at 0 K, with the film strained to the substrate. Indices are on the axes of each space group's standard setting. Each crystal was relaxed beforehand in r²SCAN+rVV10 in VASP. The learned potential PET-MAD ranked its faces and endings, and with D3 chose the arrangement, and but for magnetic metals and some other magnets set the film's thinning and inner displacements and each slab's far face, which DFT holds as they are. r²SCAN+rVV10 in our DFT code (PAW, 480 eV, dipole correction) relaxed up to 6 Å on each side of the interface, and the same atoms of each slab alone, for up to three pairs of endings. The values are those of the pair with the highest work of separation less the cost of its two cuts, which is the potential's less what the bare slabs gain in DFT. Band edges are those of the unstrained bulk crystals in HSE06, plus any spin–orbit shift from r²SCAN in VASP, lined up by the atoms' potentials in each slab's middle, and followed to the interface along any field there.", "check_against_measurements": {"summary": "The valence offsets were compared with published measurements on 103 pairs, whatever face was measured, and the conduction offsets on 40, many of them derived from measured gaps. They were 0.91 and 0.93 eV off (root mean square). Half of the valence offsets were within 0.38 eV, but 19 missed by over 1 eV, and the worst by 3.9 eV. Sorted afterwards, those with a face that is said to be made neutral by a partly filled plane, or with a warning of a field, did no better than predicting no change, and those with a gap of over 6 eV were about 1.2 eV off. The work and the dipole are unchecked. About a fifth of the library was added after this comparison: most of its magnets, ordered alloys and semimetals, every crystal of over 24 atoms, and those with Pr, Nd or a noble gas.", "properties": {"valence offset": {"bar": "missed, with a mean error in a change of 0.92 eV, against a bar of 0.35 and 1.76 for predicting no change", "least_change_taken_as_resolved": "0.95 eV"}, "conduction offset": {"bar": "missed, with a mean error in a change of 0.70 eV, against a bar of 0.35 and 1.42 for predicting no change", "least_change_taken_as_resolved": "0.95 eV"}}}, "known_limit": "Our DFT code often warns that a k-mesh, which is shifted off Γ, lacks the crystal's symmetry. For 107 bulk crystals with that warning, the HSE06 gaps were within 0.1 eV of VASP's. Its effect on the slabs is untested.", "warnings": ["Nothing tests how far the two crystals would react in time, or whether this interface could be grown. Other faces, endings or oxygen contents can give very different values."], "caution": "Some of these results are doubtful; see the notes after them.", "substrate": {"formula": "RbLaO2", "space_group": "R-3m", "lattice_lengths_A": [3.722, 3.722, 19.47], "face": "(10-14)", "cells_in_the_ending": 1, "outer_planes_before_relaxing": "RbLaO, O at 0.5 Å, RbLaO at 2.8 Å", "on_the_relaxed_bare_face": "each element's outermost atom lies at a depth of 0.0 Å for Rb, 0.1 Å for O and 0.3 Å for La", "hse06_gap_eV": 4.75, "r2scan_rvv10_gap_without_spin_orbit_coupling_eV": 3.78, "spin_orbit_coupling_included": true, "bare_ionisation_energy_eV": 4.5, "bare_electron_affinity_eV": -0.25}, "film": {"formula": "Cu2SiSe3", "space_group": "Cc", "lattice_lengths_A": [6.653, 11.686, 6.659], "face": "(010)", "cells_in_the_ending": 1, "outer_planes_before_relaxing": "CuSiSe₂, Cu₂Se₂ at 2.0 Å", "on_the_relaxed_bare_face": "each element's outermost atom lies at a depth of 0.0 Å for Se, 0.9 Å for Si and 0.9 Å for Cu", "note": "The lattice lengths are the unstrained crystal's, and the bare levels the strained film's.", "hse06_gap_eV": 1.41, "r2scan_rvv10_gap_without_spin_orbit_coupling_eV": 0.71, "spin_orbit_coupling_included": true, "bare_ionisation_energy_eV": 5.53, "bare_electron_affinity_eV": 4.11}, "fit": "2 cells of Cu₂SiSe₃(010) on 3 of RbLaO₂(10-14), with [101] along [20-2-1], in 86.9 Å² and 180 atoms; the film is strained by +3.4% and +0.0% in the plane and −1.5% along its normal", "values": {"valence_offset_eV": 1.51, "conduction_offset_eV": -1.82, "work_of_separation_J_per_m2": 0.93, "shortest_distance_across_A": 1.61, "interface_dipole_eV": 2.54, "alignment": "straddling (type I), with the lower conduction edge in Cu₂SiSe₃ and the higher valence edge in Cu₂SiSe₃"}, "standard_errors": {}, "definitions": {"valence_offset_eV": "The film's valence edge less the substrate's.", "conduction_offset_eV": "The film's conduction edge less the substrate's.", "work_of_separation_J_per_m2": "The energy to part the interface into two relaxed slabs, with the film still strained.", "shortest_distance_across_A": "The shortest distance between an atom of the substrate and one of the film.", "interface_dipole_eV": "How far joining raises the film's levels against the substrate's, from where a common vacuum level puts them."}, "search": ["the learned potential PET-MAD, with D3's dispersion, relaxed 32 placings, and has a work of separation of 0.93 J/m² for this one", "RbLaO₂ ends, before relaxing and in one cell of its face, in RbLaO, O at 0.5 Å, RbLaO at 2.8 Å", "Cu₂SiSe₃ ends, before relaxing and in one cell of its face, in CuSiSe₂, Cu₂Se₂ at 2.0 Å"], "other_endings": [], "bonding": "shortest distance across 1.61 Å (Si–O, the film's atom first); contacts within 1.17 times their covalent radii and 0.7 Å of both atoms' shortest: Si–O 1.2 per nm² at 1.61 Å, Se–La 3.5 per nm² at 3.18–3.54 Å, Se–Rb 3.5 per nm² at 3.18–3.37 Å", "structure": {"cell_A": [[0.0, 7.784, 0.0], [-11.167, 0.0, 0.0], [0.0, 0.0, 56.0]], "symbols": "O Rb La O O Rb La O O Rb La O O Rb La O O Rb La O O Rb La O O Rb La O O Rb La O O Rb La O O Rb La O O Rb La O O Rb La O O Rb La O O Rb La O O Rb La O O Rb La O O Rb La O O Rb La O O Rb La O O Rb La O O Rb La O Se Se Si Cu Se Cu Cu Se Cu Si Se Se Se Se Si Cu Se Cu Cu Se Cu Si Se Se Se Se Si Cu Se Cu Cu Se Cu Si Se Se Se Se Si Cu Se Cu Cu Se Cu Si Se Se Se Se Si Cu Se Cu Cu Se Cu Si Se Se Se Se Si Cu Se Cu Cu Se Cu Si Se Se Se Se Si Cu Se Cu Cu Se Cu Si Se Se Se Se Si Cu Se Cu Cu Se Cu Si Se Se", "substrate_atoms": 84, "positions_from_the_learned_potential_A": [[-5.58, 7.28, 7.81], [-3.72, 4.9, 7.61], [-3.72, 0.94, 7.93], [-5.58, 2.61, 8.11], [-3.72, 1.22, 10.25], [-5.58, 6.66, 10.54], [-5.59, 2.84, 10.48], [-7.44, 4.4, 10.76], [-5.58, 2.97, 12.97], [-3.72, 0.66, 13.21], [-3.72, 4.56, 13.21], [-5.58, 6.14, 13.44], [-3.72, 4.75, 15.66], [-5.58, 2.44, 15.89], [-5.58, 6.34, 15.89], [-7.44, 0.14, 16.13], [-5.58, 6.53, 18.34], [-3.72, 4.22, 18.58], [-3.72, 0.33, 18.58], [-5.58, 1.92, 18.82], [-3.7, 0.46, 20.99], [-5.65, 5.92, 21.25], [-5.59, 2.07, 21.26], [-7.44, 3.57, 21.55], [-5.5, 2.21, 23.62], [-7.5, 7.55, 24.15], [-7.43, 3.78, 24.03], [-5.58, 5.22, 23.9], [-1.86, 7.28, 7.81], [-11.16, 4.9, 7.61], [-0.0, 0.94, 7.93], [-1.86, 2.61, 8.11], [-11.16, 1.22, 10.25], [-1.86, 6.66, 10.54], [-1.86, 2.84, 10.48], [-3.72, 4.4, 10.76], [-1.86, 2.97, 12.97], [-0.0, 0.66, 13.21], [-0.0, 4.56, 13.21], [-1.86, 6.14, 13.44], [-0.0, 4.75, 15.66], [-1.86, 2.44, 15.89], [-1.86, 6.34, 15.89], [-3.72, 0.14, 16.13], [-1.86, 6.53, 18.34], [0.0, 4.22, 18.58], [-0.0, 0.33, 18.58], [-1.86, 1.92, 18.82], [-0.02, 0.48, 20.96], [-1.8, 6.02, 21.31], [-1.83, 2.09, 21.34], [-3.69, 3.68, 21.55], [-1.84, 2.37, 23.66], [-3.94, 7.7, 23.9], [-3.84, 3.73, 23.98], [-1.61, 5.32, 25.33], [-9.31, 7.28, 7.81], [-7.44, 4.9, 7.61], [-7.45, 0.94, 7.93], [-9.31, 2.61, 8.11], [-7.44, 1.22, 10.25], [-9.3, 6.66, 10.54], [-9.31, 2.84, 10.48], [-11.17, 4.4, 10.76], [-9.31, 2.97, 12.97], [-7.44, 0.66, 13.21], [-7.44, 4.56, 13.21], [-9.31, 6.14, 13.44], [-7.44, 4.75, 15.66], [-9.31, 2.44, 15.89], [-9.31, 6.34, 15.89], [-11.17, 0.14, 16.13], [-9.31, 6.53, 18.34], [-7.44, 4.22, 18.58], [-7.44, 0.33, 18.58], [-9.31, 1.92, 18.82], [-7.42, 0.47, 20.98], [-9.31, 5.98, 21.32], [-9.31, 2.03, 21.33], [-11.16, 3.68, 21.61], [-9.33, 2.21, 23.66], [-0.3, 0.19, 25.03], [-10.99, 3.78, 24.06], [-9.25, 5.21, 23.87], [-6.23, 1.54, 48.39], [-6.29, 5.61, 48.25], [-5.3, 7.48, 47.58], [-5.37, 3.55, 47.47], [-3.43, 7.45, 46.35], [-7.48, 1.64, 46.34], [-2.03, 1.64, 46.22], [-9.02, 7.51, 46.11], [-4.78, 7.57, 44.37], [-4.79, 3.48, 44.32], [-6.21, 1.71, 44.29], [-6.16, 5.49, 44.25], [-8.95, 7.44, 42.42], [-3.43, 7.54, 42.36], [-2.03, 1.53, 42.37], [-7.59, 1.72, 42.35], [-6.26, 5.56, 40.55], [-4.85, 3.62, 40.5], [-4.86, 7.51, 40.42], [-6.26, 1.67, 40.37], [-2.0, 1.72, 38.57], [-7.61, 1.53, 38.56], [-9.01, 7.54, 38.56], [-3.37, 7.44, 38.5], [-6.16, 1.6, 36.67], [-6.22, 5.59, 36.61], [-4.82, 7.37, 36.61], [-4.8, 3.66, 36.59], [-3.47, 7.5, 34.8], [-7.64, 1.67, 34.75], [-2.06, 1.67, 34.66], [-9.05, 7.5, 34.62], [-4.8, 7.55, 32.82], [-4.82, 3.48, 32.8], [-6.22, 1.7, 32.8], [-6.16, 5.5, 32.75], [-9.0, 7.43, 30.89], [-3.38, 7.53, 30.9], [-2.02, 1.54, 30.85], [-7.65, 1.7, 30.89], [-6.23, 5.6, 29.09], [-4.91, 3.58, 29.1], [-4.82, 7.61, 28.98], [-6.3, 1.68, 28.97], [-2.54, 1.51, 27.63], [-7.59, 1.73, 27.06], [-8.98, 7.65, 27.1], [-3.56, 7.29, 26.97], [-0.64, 5.44, 48.39], [-0.71, 1.72, 48.25], [-10.88, 3.59, 47.58], [-10.96, 7.44, 47.47], [-9.02, 3.55, 46.35], [-1.89, 5.53, 46.34], [-7.61, 5.53, 46.22], [-3.43, 3.62, 46.11], [-10.36, 3.68, 44.37], [-10.38, 7.38, 44.32], [-0.63, 5.6, 44.29], [-0.57, 1.6, 44.25], [-3.37, 3.55, 42.42], [-9.01, 3.65, 42.36], [-7.61, 5.42, 42.37], [-2.01, 5.61, 42.35], [-0.67, 1.66, 40.55], [-10.44, 7.51, 40.5], [-10.44, 3.62, 40.42], [-0.67, 5.56, 40.37], [-7.59, 5.61, 38.57], [-2.03, 5.42, 38.56], [-3.43, 3.65, 38.56], [-8.95, 3.55, 38.5], [-0.58, 5.49, 36.67], [-0.64, 1.7, 36.61], [-10.4, 3.48, 36.61], [-10.38, 7.55, 36.59], [-9.05, 3.61, 34.8], [-2.06, 5.57, 34.75], [-7.65, 5.57, 34.66], [-3.47, 3.61, 34.62], [-10.38, 3.66, 32.82], [-10.4, 7.37, 32.8], [-0.64, 5.59, 32.8], [-0.58, 1.6, 32.75], [-3.33, 3.58, 30.94], [-9.03, 3.66, 30.86], [-7.62, 5.43, 30.86], [-1.88, 5.65, 30.73], [-0.66, 1.68, 29.05], [-10.51, 7.43, 28.93], [-10.45, 3.71, 28.91], [-0.75, 5.53, 28.64], [-8.07, 5.54, 27.62], [-2.22, 5.4, 26.83], [-3.61, 3.57, 27.1], [-9.07, 3.52, 26.97]], "relaxed_positions_A": [[-5.58, 7.28, 7.81], [-3.72, 4.9, 7.61], [-3.72, 0.94, 7.93], [-5.58, 2.61, 8.11], [-3.72, 1.22, 10.25], [-5.58, 6.66, 10.54], [-5.59, 2.84, 10.48], [-7.44, 4.4, 10.76], [-5.58, 2.97, 12.97], [-3.72, 0.66, 13.21], [-3.72, 4.56, 13.21], [-5.58, 6.14, 13.44], [-3.72, 4.75, 15.66], [-5.58, 2.44, 15.89], [-5.58, 6.34, 15.89], [-7.44, 0.14, 16.13], [-5.58, 6.53, 18.34], [-3.72, 4.22, 18.58], [-3.72, 0.33, 18.58], [-5.58, 1.92, 18.82], [-3.72, 0.52, 21.04], [-5.61, 5.99, 21.21], [-5.59, 2.1, 21.25], [-7.45, 3.67, 21.55], [-5.54, 2.32, 23.67], [-7.44, 7.8, 24.26], [-7.43, 3.96, 23.89], [-5.55, 5.35, 23.86], [-1.86, 7.28, 7.81], [-11.16, 4.9, 7.61], [-0.0, 0.94, 7.93], [-1.86, 2.61, 8.11], [-11.16, 1.22, 10.25], [-1.86, 6.66, 10.54], [-1.86, 2.84, 10.48], [-3.72, 4.4, 10.76], [-1.86, 2.97, 12.97], [0.0, 0.66, 13.21], [0.0, 4.56, 13.21], [-1.86, 6.14, 13.44], [0.0, 4.75, 15.66], [-1.86, 2.44, 15.89], [-1.86, 6.34, 15.89], [-3.72, 0.14, 16.13], [-1.86, 6.53, 18.34], [0.0, 4.22, 18.58], [0.0, 0.33, 18.58], [-1.86, 1.92, 18.82], [-0.02, 0.51, 21.02], [-1.83, 6.04, 21.24], [-1.84, 2.11, 21.32], [-3.7, 3.73, 21.59], [-1.86, 2.37, 23.67], [-3.9, 7.83, 23.94], [-3.84, 3.8, 23.97], [-1.51, 5.24, 25.42], [-9.31, 7.28, 7.81], [-7.44, 4.9, 7.61], [-7.45, 0.94, 7.93], [-9.31, 2.61, 8.11], [-7.44, 1.22, 10.25], [-9.3, 6.66, 10.54], [-9.31, 2.84, 10.48], [-11.17, 4.4, 10.76], [-9.31, 2.97, 12.97], [-7.44, 0.66, 13.21], [-7.44, 4.56, 13.21], [-9.31, 6.14, 13.44], [-7.44, 4.75, 15.66], [-9.31, 2.44, 15.89], [-9.31, 6.34, 15.89], [-11.17, 0.14, 16.13], [-9.31, 6.53, 18.34], [-7.44, 4.22, 18.58], [-7.44, 0.33, 18.58], [-9.31, 1.92, 18.82], [-7.42, 0.54, 21.03], [-9.32, 6.01, 21.29], [-9.31, 2.05, 21.3], [-11.17, 3.72, 21.66], [-9.3, 2.26, 23.67], [-0.08, -0.01, 24.6], [-11.02, 3.75, 24.04], [-9.34, 5.34, 23.94], [-6.27, 1.51, 48.46], [-6.33, 5.58, 48.31], [-5.34, 7.45, 47.65], [-5.41, 3.52, 47.53], [-3.47, 7.42, 46.42], [-7.52, 1.61, 46.4], [-2.06, 1.61, 46.29], [-9.06, 7.48, 46.18], [-4.82, 7.54, 44.44], [-4.83, 3.45, 44.39], [-6.25, 1.68, 44.35], [-6.2, 5.46, 44.32], [-8.99, 7.41, 42.49], [-3.47, 7.51, 42.43], [-2.07, 1.5, 42.43], [-7.63, 1.69, 42.41], [-6.3, 5.53, 40.61], [-4.89, 3.59, 40.56], [-4.89, 7.48, 40.48], [-6.3, 1.64, 40.44], [-2.04, 1.69, 38.64], [-7.65, 1.5, 38.62], [-9.05, 7.51, 38.62], [-3.41, 7.41, 38.56], [-6.2, 1.57, 36.73], [-6.26, 5.56, 36.67], [-4.86, 7.34, 36.68], [-4.84, 3.63, 36.66], [-3.51, 7.47, 34.86], [-7.68, 1.64, 34.81], [-2.1, 1.64, 34.73], [-9.09, 7.47, 34.68], [-4.83, 7.52, 32.88], [-4.86, 3.45, 32.87], [-6.26, 1.67, 32.87], [-6.2, 5.47, 32.81], [-9.01, 7.38, 30.96], [-3.4, 7.47, 30.97], [-2.04, 1.49, 30.91], [-7.65, 1.71, 30.71], [-6.27, 5.58, 29.13], [-4.89, 3.63, 29.11], [-4.72, 7.43, 28.99], [-6.14, 1.61, 28.88], [-2.5, 1.47, 27.65], [-8.26, 1.86, 28.13], [-9.13, 7.77, 27.18], [-3.44, 7.2, 27.02], [-0.68, 5.41, 48.46], [-0.75, 1.69, 48.31], [-10.92, 3.56, 47.65], [-11.0, 7.41, 47.53], [-9.05, 3.52, 46.42], [-1.93, 5.5, 46.4], [-7.65, 5.5, 46.29], [-3.47, 3.59, 46.18], [-10.4, 3.65, 44.44], [-10.41, 7.35, 44.39], [-0.66, 5.57, 44.35], [-0.61, 1.57, 44.32], [-3.41, 3.52, 42.49], [-9.05, 3.62, 42.43], [-7.65, 5.39, 42.43], [-2.05, 5.58, 42.41], [-0.71, 1.63, 40.61], [-10.48, 7.48, 40.56], [-10.48, 3.59, 40.48], [-0.71, 5.53, 40.44], [-7.63, 5.58, 38.64], [-2.07, 5.39, 38.62], [-3.47, 3.62, 38.62], [-8.99, 3.52, 38.56], [-0.62, 5.46, 36.73], [-0.68, 1.67, 36.67], [-10.44, 3.45, 36.68], [-10.42, 7.52, 36.66], [-9.09, 3.58, 34.86], [-2.1, 5.54, 34.81], [-7.69, 5.54, 34.73], [-3.5, 3.58, 34.68], [-10.42, 3.63, 32.88], [-10.44, 7.34, 32.87], [-0.67, 5.56, 32.87], [-0.62, 1.57, 32.81], [-3.37, 3.53, 31.0], [-9.05, 3.64, 30.96], [-7.61, 5.41, 30.93], [-1.93, 5.57, 30.78], [-0.64, 1.46, 29.11], [-10.54, 7.13, 29.03], [-10.26, 3.32, 28.84], [-0.7, 5.21, 28.77], [-8.21, 5.71, 27.8], [-2.13, 5.3, 26.9], [-3.57, 3.5, 27.12], [-8.92, 3.66, 26.89]], "largest_force_eV_per_A": 0.053}, "notes_on_the_results": {"warnings": ["The joined cell has rearranged, moving an atom of O in RbLaO₂ by 1.3 Å and an atom of Si in Cu₂SiSe₃ by 1.2 Å, and another search could end elsewhere."]}, "run_times": ["structure search with the learned potential PET-MAD and D3 (180 atoms): 304 s on 16 vCPUs (AMD EPYC).", "r²SCAN+rVV10 potentials and edges of a bulk crystal in our DFT code, 2 runs (4 to 12 atoms): 8 to 14 s each on 16 vCPUs (AMD EPYC).", "HSE06 band edges of a bulk crystal in our DFT code, 2 runs (4 to 12 atoms): 8 to 31 s each on 16 vCPUs (AMD EPYC).", "r²SCAN+rVV10 relaxation of a slab in our DFT code, 3 runs (84 to 180 atoms): 61 to 2,003 s each on 16 vCPUs (AMD EPYC, Intel Xeon).", "r²SCAN+rVV10 single point of a slab in our DFT code, 3 runs (84 to 180 atoms): 36 to 493 s each on 16 vCPUs (AMD EPYC)."]}